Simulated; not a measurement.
{"series": "Adsorption of oxidants on TiN(111), with a full layer of O in the places of the next N, and H on one O in three", "what_changes": "the oxidant", "about": "These values are gathered from the members' own records, and the series may have further members that aren't given here. A pair of members is compared in the methods that have both. The methods disagree on it if two put it in opposite orders, each by more than any stated margin, and it's otherwise too close to tell if one is within that margin. Signs are counted likewise. A percentage is null where the mean size is within the margin. Agreement between methods doesn't show that they're right.", "quantities": [{"quantity": "adsorption energy, in eV", "methods_and_checks": ["Plane-wave PAW DFT, with one adsorbate in a periodic slab's cell. A learned potential proposed the poses, r²SCAN+rVV10 relaxed the best, and the other functionals took its lowest structure, which they relaxed again on metals and left as it was elsewhere, so another form may be lower in them. Each value is for the lowest structure found in which the adsorbate stays whole, counted from the clean slab and the free adsorbate, and is negative for binding. A member that reacted in every start, or in effect in its lowest structure, is missing. Reactions weren't searched for and no barrier was calculated, so a member with no remark on a lower product may be only metastable too. Members can also differ in their cell, as each one's coverage shows, and unlike surfaces in their slab's thickness and in how fully they're ended."], "members": [{"member": "H2O", "note": "1.1 per nm²; hydrogen-bonded; its class is unchecked against measurements", "r²SCAN+rVV10": -0.66, "rev-vdW-DF2": -0.6, "vdW-DF2": -0.52}, {"member": "H2O2", "note": "1.1 per nm²; hydrogen-bonded; the search also met a lower product of a reaction, at -5.00 eV in r²SCAN+rVV10; its class is unchecked against measurements", "r²SCAN+rVV10": -0.83, "rev-vdW-DF2": -0.77, "vdW-DF2": -0.68}, {"member": "O2", "note": "1.1 per nm²; O bonded to the surface's Ti at 1.81 Å, with 3 Ti–N bonds of the slab opened; the search also met a lower product of a reaction, at -2.66 eV in r²SCAN+rVV10; its class is unchecked against measurements", "r²SCAN+rVV10": -2.37, "rev-vdW-DF2": -2.24, "vdW-DF2": -3.13, "RPBE": -2.15}, {"member": "O3", "note": "1.1 per nm²; O bonded to the surface's Ti at 1.91 Å, hydrogen-bonded, with 3 Ti–N bonds of the slab opened; the search also met a lower product of a reaction, at -7.60 eV in r²SCAN+rVV10; its class is unchecked against measurements", "r²SCAN+rVV10": -3.77, "rev-vdW-DF2": -3.22, "vdW-DF2": -4.14}, {"member": "N2O", "note": "1.1 per nm²; hydrogen-bonded; the search also met a lower product of a reaction, at -3.31 eV in r²SCAN+rVV10; its class is unchecked against measurements", "r²SCAN+rVV10": -0.39, "rev-vdW-DF2": -0.34, "vdW-DF2": -0.36}, {"member": "CO2", "note": "1.1 per nm²; hydrogen-bonded; its class is unchecked against measurements", "r²SCAN+rVV10": -0.45, "rev-vdW-DF2": -0.37, "vdW-DF2": -0.39}], "agreement": {"margin": 0.05, "all methods": {"on_each_member's_sign": {"agree": 6, "disagree": 0}, "on_each_pair's_order": {"agree": 14, "disagree": 0, "too_close_to_tell": 1}}, "rev-vdW-DF2 against r²SCAN+rVV10": {"on_each_member's_sign": {"agree": 6, "disagree": 0}, "on_each_pair's_order": {"agree": 14, "disagree": 0, "too_close_to_tell": 1}, "mean_difference": 0.155, "mean_absolute_difference_as_percent_of_the_mean_size": 11.0, "mean_absolute_difference_in_changes_between_members_as_percent_of_their_mean_size": 12.0}, "vdW-DF2 against r²SCAN+rVV10": {"on_each_member's_sign": {"agree": 6, "disagree": 0}, "on_each_pair's_order": {"agree": 14, "disagree": 0, "too_close_to_tell": 1}, "mean_difference": -0.125, "mean_absolute_difference_as_percent_of_the_mean_size": 17.8, "mean_absolute_difference_in_changes_between_members_as_percent_of_their_mean_size": 26.8}}}]}